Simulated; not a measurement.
{"reaction": "Si(CH3)3(NHSi(CH3)3) + SiH(NH2)3 → SiH(CH3)3 + Si(CH3)3(NHSi(NH2)3)", "site": "SiH(NH2)3 stands for a hydride on nitride. The surface is silicon nitride.", "what": "Exchange. It breaks Si–N and Si–H, and makes Si–H and Si–N.", "about": "In area-selective deposition, unwanted growth often starts at a few sites or flaws of the surface that should stay bare. This is one first reaction at such a site, of a precursor, a fragment of one, an inhibitor, a co-reactant or a by-product. The second reactant is a small molecule that stands for one site of a surface, and its other groups only cap the bonds that would go on into the solid. It's free in the gas, so it lacks the solid's stiffness, crowding and neighbouring sites, and a cap that bends round and binds can set a value or a trend. Each molecule is taken as a monomer, though some dimerise, as many of Al's do. The entropies and rates are those of two free molecules, so they don't give a chance of sticking to a surface. The reaction was listed by rule, so the same pair may react faster in another way, and its molecules may never have been made. A complex may be held by a cap, and needn't be the lowest. Formulas show which atoms were joined at the start, and no multiple bonds.", "method": {"program": "PySCF 2.15.1, in Gaussian basis sets with density fitting. Elements beyond Kr have scalar-relativistic core potentials, and lighter ones no relativity.", "search": "The learned potential OrbMol-v2 searched each molecule's shapes, conformers and spins. It sought the path from random guesses with the bonds half made, and by drawing the free molecules together, and followed each saddle down on both sides. Isomers of one complex are taken to interconvert freely.", "structures": "The lowest few forms of each molecule and the lowest path's saddles were relaxed in ωB97X-D3(BJ), in def2-TZVP with def2-SVP on C and H. So were that path's intermediates, and the reactants' complex and the deepest one where the potential binds them by over 34 kJ/mol, in one whole spin. That functional also gave the harmonic vibrations (by finite differences), the dipoles, the Mayer bond orders and the Hirshfeld charges, whose free atoms are spherical, spin-restricted Hartree–Fock ones.", "energies": "Single points on those structures in def2-TZVPD, with no counterpoise correction. ωB97M-V is the main method, and each molecule has the spin that is lowest in it. Open shells are unrestricted, and so is a singlet saddle, pair's complex or molecule with a partly filled d shell, where ωB97X-D3(BJ) finds that lower. Those states were tested for stability only in that functional, from which the others start. The d⁰ molecules of Cr, Ru and Os were tested too, unless a doubt says otherwise, but are taken as open shells only where all four functionals prefer that by 8 kJ/mol or more, since exact exchange favours it. Other singlet molecules are restricted and untested. r²SCAN has no exact exchange, and usually puts barriers too low. Spin–orbit coupling is left out, but for the levels of free O, OH and halogen atoms, which are from separate first-order PBE0 runs in our DFT code.", "thermal_terms": "Ideal gases at 1 bar, of rigid rotors with unscaled harmonic vibrations, each in one conformer. The entropy of modes under about 100 cm⁻¹ is damped by Grimme's formula. All the methods share these terms.", "rates": "Transition-state theory from the free reactants over each saddle, with Eckart's tunnelling. That is in series with their meeting, as hard spheres 5 Å across, and with the products' parting, by detailed balance with such a meeting (or for a single product, with its falling apart at kT/h). They're forward rates, in the limit of high pressure, with any complex in a steady state. An error of 10 kJ/mol changes one eightfold at 300 °C. The shared entropies' error can be tenfold too, and isn't in the spread."}, "known_errors": ["Against measurements on small molecules, ωB97M-V missed three of our five marks. Its reaction enthalpies are off by 7 kJ/mol on average (8%) in 27 cases with no transition metal, which passed, and by 20 (24%) in 14 with one, which missed. Its 16 rates of abstraction are off threefold on average, which passed. Its 12 other rates are off twentyfold, and their changes between like cases by 106%, which missed. The worst are its only two of transition metals: Ti(NMe2)4 with NH3 is ten million times too slow, for no known reason, and Fe(CO)4 with H2, which changes spin, 20,000 times too fast. Its 20 activation energies are off by 7 kJ/mol (42%), which missed. In that order CCSD(T), which lacks that Ti case, is off by 6%, 16%, elevenfold, eightfold and 21%. Four more cases have no calculated rate. Nearly all the rates are of silanes and germanes, and none is of Mo, W, Ru, Rh or Ir, nor of an exchange between centres, a silylation, an addition to an oxo or a transfer of O.", "In 47 random cases with a rate, most of them small, a separate search from other random starts gave one over ten times higher in 1 (2%), by 300,000 times, and over ten times lower in 2.", "DFT refines only the potential's lowest saddle for a stage, unless that fails. ", "No site's model was checked against a measurement on a surface. So a small difference between two sites may be chance."], "molecules": {"Si(CH3)3(NHSi(CH3)3)": {"spin": "singlet", "reacting_bonds": ["Si–N 1.73 Å, order 1.08"], "charges_e": ["Si +0.42"], "dipole_D": 0.46, "symmetry_number": 2}, "SiH(NH2)3": {"spin": "singlet", "reacting_bonds": ["Si–H 1.49 Å, order 0.95"], "charges_e": ["Si +0.42"], "dipole_D": 1.11, "symmetry_number": 1}, "SiH(CH3)3": {"spin": "singlet", "reacting_bonds": ["Si–H 1.49 Å, order 0.94"], "charges_e": ["Si +0.36"], "dipole_D": 0.64, "symmetry_number": 3}, "Si(CH3)3(NHSi(NH2)3)": {"spin": "singlet", "reacting_bonds": ["Si–N 1.72 Å, order 1.11"], "charges_e": ["Si +0.47"], "dipole_D": 0.67, "symmetry_number": 1}}, "reaction_enthalpy_at_298_K_kJ_mol": {"ωB97M-V": -15.5, "PW6B95-D3(BJ)": -15.2, "PBE0-D3(BJ)": -15.9, "r²SCAN-D4": -17.3, "range": "2.1 kJ/mol, 13% of their mean size", "signs": "agree"}, "of_which_zero_point_kJ_mol": 2.3, "reaction_entropy_at_298_K_J_mol_K": -10.9, "ωB97M-V_reaction_free_energy_at_1_bar_kJ_mol": {"100 °C": -11.5, "200 °C": -10.4, "300 °C": -9.2, "400 °C": -8.1}, "paths": [{"whole_spin": "singlet", "tries": 224, "path": "The lowest found. A lower one may exist.", "stages": [{"saddle_between": "the reactants' complex and the products' complex, by descents on the potential, whose saddle is like this one", "imaginary_mode_cm-1": "168i", "enthalpy_over_the_free_reactants_at_298_K_kJ_mol": {"ωB97M-V": 128.0, "PW6B95-D3(BJ)": 121.5, "PBE0-D3(BJ)": 120.9, "r²SCAN-D4": 127.1, "range": "7.1 kJ/mol, 6% of their mean size", "signs": "agree"}, "of_which_zero_point_kJ_mol": 13.9, "entropy_at_298_K_J_mol_K": -228.8, "parting": ["Si–N 2.08 Å, order 0.55", "Si–H 1.99 Å, order 0.19"], "forming": ["Si–H 1.59 Å, order 0.69", "Si–N 1.81 Å, order 0.82"], "charge_on_the_first_reactants_atoms_e": -0.01, "structure_Å": "C 0.00 0.00 0.00; H -0.03 0.97 -0.52; H 0.59 -0.69 -0.61; H -1.03 -0.39 0.01; Si 0.57 0.13 1.83; C -0.83 1.24 2.46; H -0.92 1.21 3.55; H -1.79 0.92 2.02; H -0.66 2.29 2.16; C 0.36 -1.69 2.34; H -0.35 -2.24 1.70; H 1.32 -2.22 2.30; H 0.02 -1.73 3.38; N 2.26 1.16 1.18; H 1.89 1.98 0.70; Si 3.36 0.33 0.03; C 2.87 0.83 -1.70; H 3.58 0.38 -2.42; H 1.86 0.52 -1.99; H 2.95 1.93 -1.82; C 3.28 -1.52 0.29; H 4.01 -1.99 -0.39; H 3.58 -1.77 1.32; H 2.30 -1.95 0.09; C 5.15 0.83 0.22; H 5.73 0.28 -0.53; H 5.55 0.57 1.21; H 5.31 1.91 0.03; N 1.80 2.67 3.61; H 0.94 2.32 4.01; H 2.18 3.44 4.13; Si 2.91 1.64 2.80; H 1.44 0.33 3.15; N 4.18 2.80 2.58; H 5.06 2.55 2.16; H 3.94 3.76 2.36; N 3.81 0.30 3.40; H 3.33 -0.49 3.80; H 4.67 0.51 3.89"}]}], "rates": {"°C": [100, 200, 300, 400], "log10_rate_constant_cm3_per_molecule_and_s": {"ωB97M-V": [-36.3, -32.3, -29.7, -27.9], "PW6B95-D3(BJ)": [-35.4, -31.6, -29.2, -27.4], "PBE0-D3(BJ)": [-35.3, -31.6, -29.1, -27.3], "r²SCAN-D4": [-36.2, -32.2, -29.7, -27.8], "range": [1.0, 0.7, 0.6, 0.6]}, "ωB97M-V_log10_chance_per_collision": [-26.8, -22.9, -20.3, -18.5], "ωB97M-V_limited_at_300_°C_by": "a saddle", "ωB97M-V_tunnelling_factor_at_the_highest_saddle": [1.0, 1.0, 1.0, 1.0]}, "run_times": ["search over shapes, conformers and spins, with the learned potential OrbMol-v2, 2 runs (25 to 28 atoms): 87 to 100 s each on 16 vCPUs (AMD EPYC, Intel Xeon).", "ωB97X-D3(BJ) relaxations and vibrations, and single points in four functionals, in PySCF, 2 runs (11 to 28 atoms): 147 to 2,268 s each on 8 vCPUs (AMD EPYC).", "search over shapes, conformers and spins, with the learned potential OrbMol-v2, 2 runs (11 to 14 atoms): 17 to 30 s each on 4 vCPUs (AMD EPYC, Intel Xeon).", "ωB97X-D3(BJ) relaxations and vibrations, and single points in four functionals, in PySCF (14 atoms): 213 s on 4 vCPUs (AMD EPYC).", "ωB97X-D3(BJ) relaxations and vibrations, and single points in four functionals, in PySCF (25 atoms): 1,131 s on 16 vCPUs (AMD EPYC).", "search for a reaction's path, with the learned potential OrbMol-v2, 2 runs (39 atoms): 2,073 to 2,782 s each on 16 vCPUs (AMD EPYC).", "ωB97X-D3(BJ) saddle search and vibrations, and single points in four functionals, in PySCF (39 atoms): 3,726 s on 32 vCPUs (AMD EPYC)."]}